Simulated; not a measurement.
{"reaction": "Rh(CH2CHCH2)(CO)2 + Al(CH3)3 → Rh(CH3)(CO)2 + Al(CH2CHCH2)(CH3)2", "what": "Exchange of ligands in the gas: CH2CHCH2 on Rh changes places with CH3 on the Al of Al(CH3)3.", "abbreviations": {"CH2CHCH2": "allyl"}, "about": "One reaction of two uncharged molecules in the gas. The first is a precursor for atomic layer or chemical vapour deposition, a fragment of one or the product of its earlier exchanges, and the other a co-reactant, etchant, by-product or radical that it may meet. Such reactions run where doses overlap, and are only analogues of those on a surface. The reaction was listed by rule, so the same pair may react faster in another way, and its molecules may never have been made. Each is taken as a monomer, though some, such as BH3 and many of Al's, dimerise. Formulas show which atoms are joined, and no multiple bonds.", "method": {"program": "PySCF 2.15.1, in Gaussian basis sets with density fitting. Elements beyond Kr have scalar-relativistic core potentials, and lighter ones no relativity.", "search": "The learned potential OrbMol-v2 searched each molecule's shapes, conformers and spins. It sought the path from random guesses with the bonds half made, and by drawing the free molecules together, and followed each saddle down on both sides. Isomers of one complex are taken to interconvert freely.", "structures": "The lowest few forms of each molecule and the lowest path's saddles were relaxed in ωB97X-D3(BJ), in def2-TZVP with def2-SVP on C and H. So were that path's intermediates, and the reactants' complex and the deepest one where the potential binds them by over 34 kJ/mol, in one whole spin. That functional also gave the harmonic vibrations (by finite differences), the dipoles, the Mayer bond orders and the Hirshfeld charges, whose free atoms are spherical, spin-restricted Hartree–Fock ones.", "energies": "Single points on those structures in def2-TZVPD, with no counterpoise correction. ωB97M-V is the main method, and each molecule has the spin that is lowest in it. Open shells are unrestricted, and so is a singlet saddle, pair's complex or molecule with a partly filled d shell, where ωB97X-D3(BJ) finds that lower. Those states were tested for stability only in that functional, from which the others start. The d⁰ molecules of Cr, Ru and Os were tested too, unless a doubt says otherwise, but are taken as open shells only where all four functionals prefer that by 8 kJ/mol or more, since exact exchange favours it. Other singlet molecules are restricted and untested. r²SCAN has no exact exchange, and usually puts barriers too low. Spin–orbit coupling is left out, but for the levels of free O, OH and halogen atoms, which are from separate first-order PBE0 runs in our DFT code.", "CCSD(T)": "On restricted Hartree–Fock orbitals with a frozen core, in def2-TZVPP, plus MP2's change on going to def2-QZVPP. It isn't extrapolated to a complete basis. Transition metals' outer s and p shells, and the d shells of Ga to Br and In to I, are correlated in these valence bases with no counterpoise correction, which overbinds their saddles and complexes (by up to 26 kJ/mol, or 39%, in a few tests in MP2).", "thermal_terms": "Ideal gases at 1 bar, of rigid rotors with unscaled harmonic vibrations, each in one conformer. The entropy of modes under about 100 cm⁻¹ is damped by Grimme's formula. All the methods share these terms.", "rates": "Transition-state theory from the free reactants over each saddle, with Eckart's tunnelling. That is in series with their meeting, as hard spheres 5 Å across, and with the products' parting, by detailed balance with such a meeting (or for a single product, with its falling apart at kT/h). They're forward rates, in the limit of high pressure, with any complex in a steady state. An error of 10 kJ/mol changes one eightfold at 300 °C. The shared entropies' error can be tenfold too, and isn't in the spread."}, "known_errors": ["Against measurements on small molecules, ωB97M-V missed three of our five marks. Its reaction enthalpies are off by 7 kJ/mol on average (8%) in 27 cases with no transition metal, which passed, and by 20 (24%) in 14 with one, which missed. Its 16 rates of abstraction are off threefold on average, which passed. Its 12 other rates are off twentyfold, and their changes between like cases by 106%, which missed. The worst are its only two of transition metals: Ti(NMe2)4 with NH3 is ten million times too slow, for no known reason, and Fe(CO)4 with H2, which changes spin, 20,000 times too fast. Its 20 activation energies are off by 7 kJ/mol (42%), which missed. In that order CCSD(T), which lacks that Ti case, is off by 6%, 16%, elevenfold, eightfold and 21%. Four more cases have no calculated rate. Nearly all the rates are of silanes and germanes, and none is of Mo, W, Ru, Rh or Ir, nor of an exchange between centres, a silylation, an addition to an oxo or a transfer of O.", "In 47 random cases with a rate, most of them small, a separate search from other random starts gave one over ten times higher in 1 (2%), by 300,000 times, and over ten times lower in 2.", "DFT refines only the potential's lowest saddle for a stage, unless that fails. "], "molecules": {"Rh(CH2CHCH2)(CO)2": {"spin": "singlet", "reacting_bonds": ["Rh–C 2.17 Å, order 0.55; summed over that group's 3 donor atoms, 1.51"], "charges_e": ["Rh +0.16"], "dipole_D": 2.03, "symmetry_number": 1}, "Al(CH3)3": {"spin": "singlet", "reacting_bonds": ["Al–C 1.96 Å, order 1.05"], "dipole_D": 0.01, "symmetry_number": 6}, "Rh(CH3)(CO)2": {"spin": "singlet", "reacting_bonds": ["Rh–C 2.04 Å, order 0.86"], "charges_e": ["Rh +0.23"], "dipole_D": 1.85, "symmetry_number": 1}, "Al(CH2CHCH2)(CH3)2": {"spin": "singlet", "reacting_bonds": ["Al–C 2.00 Å, order 0.89; summed over that group's 3 donor atoms, 1.48"], "charges_e": ["Al +0.49"], "dipole_D": 0.7, "symmetry_number": 1}}, "reaction_enthalpy_at_298_K_kJ_mol": {"ωB97M-V": 151.8, "PW6B95-D3(BJ)": 149.1, "PBE0-D3(BJ)": 149.4, "r²SCAN-D4": 149.9, "CCSD(T)": 165.0, "range": "15.9 kJ/mol, 10% of their mean size", "signs": "agree"}, "of_which_zero_point_kJ_mol": -1.1, "reaction_entropy_at_298_K_J_mol_K": 24.5, "ωB97M-V_reaction_free_energy_at_1_bar_kJ_mol": {"100 °C": 142.2, "200 °C": 139.1, "300 °C": 135.9, "400 °C": 132.6}, "paths": [{"whole_spin": "singlet", "tries": 64, "path": "The lowest found. A lower one may exist.", "stages": [{"saddle_between": "the reactants' complex and an intermediate with both the old and the new bonds, by descents in DFT", "imaginary_mode_cm-1": "137i", "enthalpy_over_the_free_reactants_at_298_K_kJ_mol": {"ωB97M-V": 27.4, "PW6B95-D3(BJ)": 24.9, "PBE0-D3(BJ)": 20.4, "r²SCAN-D4": 16.7, "range": "10.7 kJ/mol, 48% of their mean size", "signs": "agree"}, "of_which_zero_point_kJ_mol": 7.9, "entropy_at_298_K_J_mol_K": -208.5, "parting": ["Rh–C 2.18 Å, order 0.51; summed over that group's 3 donor atoms, 1.28", "Al–C 2.13 Å, order 0.58"], "forming": ["Rh–C 2.30 Å, order 0.52", "Al–C 2.19 Å, order 0.53; summed over that group's 3 donor atoms, 0.56"], "other_bonds_between_the_two": ["Rh–Al 2.67 Å, order 0.20"], "charge_on_the_first_reactants_atoms_e": 0.21, "structure_Å": "Rh 0.00 0.00 0.00; C 1.80 -0.42 1.19; H 1.67 -1.12 2.02; H 2.23 0.55 1.44; C 1.97 -0.93 -0.12; H 1.82 -2.00 -0.29; C 2.27 -0.08 -1.24; H 2.34 -0.58 -2.21; H 3.15 0.56 -1.04; C -0.82 -1.55 0.64; O -1.30 -2.49 1.08; C -1.53 0.38 -1.08; O -2.46 0.59 -1.71; Al 1.29 1.87 -1.42; C 2.79 3.13 -1.23; H 3.38 2.98 -0.30; H 2.44 4.17 -1.22; H 3.49 3.04 -2.07; C 0.28 2.24 0.42; H 1.15 2.60 0.99; H -0.49 1.98 1.17; H -0.16 3.11 -0.11; C 0.22 2.08 -3.06; H -0.15 1.14 -3.49; H -0.66 2.73 -2.91; H 0.84 2.56 -3.84"}, {"no_barrier": "On the potential the free products can fall together into an intermediate with both the old and the new bonds with no barrier. ωB97X-D3(BJ) single points at 22 places on that approach, from +4 to -182 kJ/mol over those molecules in their lowest spins, show none over 4 kJ/mol, though one between two of them wouldn't show, and that functional and basis tend to bind more than ωB97M-V does."}], "lowest_complexes_found": [{"what": "the reactants' complex", "enthalpy_over_the_free_reactants_at_298_K_kJ_mol": {"ωB97M-V": -58.0, "PW6B95-D3(BJ)": -58.7, "PBE0-D3(BJ)": -55.3, "r²SCAN-D4": -57.2, "range": "3.4 kJ/mol, 6% of their mean size", "signs": "agree"}, "entropy_at_298_K_J_mol_K": -186.6, "parting": ["Rh–C 2.16 Å, order 0.61; summed over that group's 3 donor atoms, 1.68", "Al–C 1.98 Å, order 1.06"], "forming": ["Rh–C 3.55 Å, order 0.00", "Al–C 3.37 Å, order 0.00"], "other_bonds_between_the_two": ["Rh–Al 2.65 Å, order 0.21"], "charge_on_the_first_reactants_atoms_e": 0.32}, {"what": "an intermediate with both the old and the new bonds", "enthalpy_over_the_free_reactants_at_298_K_kJ_mol": {"ωB97M-V": -3.7, "PW6B95-D3(BJ)": -6.8, "PBE0-D3(BJ)": -8.7, "r²SCAN-D4": -12.4, "range": "8.7 kJ/mol, of values near zero", "signs": "agree"}, "entropy_at_298_K_J_mol_K": -189.5, "parting": ["Rh–C 2.23 Å, order 0.52; summed over that group's 3 donor atoms, 0.79", "Al–C 2.34 Å, order 0.35"], "forming": ["Rh–C 2.14 Å, order 0.70", "Al–C 2.07 Å, order 0.72; summed over that group's 3 donor atoms, 0.84"], "other_bonds_between_the_two": ["Rh–Al 2.70 Å, order 0.22"], "charge_on_the_first_reactants_atoms_e": 0.17}]}], "rates": {"°C": [100, 200, 300, 400], "log10_rate_constant_cm3_per_molecule_and_s": {"ωB97M-V": [-29.5, -24.9, -21.8, -19.7], "PW6B95-D3(BJ)": [-29.1, -24.6, -21.6, -19.5], "PBE0-D3(BJ)": [-29.1, -24.6, -21.6, -19.5], "r²SCAN-D4": [-29.2, -24.7, -21.7, -19.6], "range": [0.4, 0.3, 0.2, 0.2]}, "ωB97M-V_log10_chance_per_collision": [-19.9, -15.4, -12.4, -10.4], "ωB97M-V_limited_at_300_°C_by": "the products' parting, so this is only a ceiling, and the need to line up can make the real rate far lower", "ωB97M-V_tunnelling_factor_at_the_highest_saddle": [1.0, 1.0, 1.0, 1.0]}, "run_times": ["search over shapes, conformers and spins, with the learned potential OrbMol-v2, 4 runs (9 to 17 atoms): 26 to 109 s each on 4 vCPUs (AMD EPYC, Intel Xeon).", "ωB97X-D3(BJ) relaxations and vibrations, and single points in four functionals, in PySCF, 3 runs (9 to 17 atoms): 251 to 844 s each on 8 vCPUs (AMD EPYC, Intel Xeon).", "ωB97X-D3(BJ) relaxations and vibrations, and single points in four functionals, in PySCF (13 atoms): 320 s on 4 vCPUs (AMD EPYC).", "search for a reaction's path, with the learned potential OrbMol-v2 (26 atoms): 931 s on 16 vCPUs (AMD EPYC).", "ωB97X-D3(BJ) saddle search and vibrations, and single points in four functionals, in PySCF (26 atoms): 6,164 s on 16 vCPUs (AMD EPYC).", "ωB97X-D3(BJ) single points along a path, in PySCF (26 atoms): 1,006 s on 16 vCPUs (AMD EPYC).", "ωB97X-D3(BJ) relaxation of a complex, its vibrations, and single points in four functionals, in PySCF, 2 runs (26 atoms): 1,967 to 3,119 s each on 16 vCPUs (AMD EPYC).", "CCSD(T) in a triple-zeta basis, and MP2 in that and a quadruple-zeta one, in PySCF, 3 runs (9 to 17 atoms): 924 to 2,794 s each on 16 vCPUs (AMD EPYC).", "CCSD(T) in a triple-zeta basis, and MP2 in that and a quadruple-zeta one, in PySCF (13 atoms): 398 s on 8 vCPUs (AMD EPYC)."]}